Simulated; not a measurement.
{"reaction": "Ir(acac)(cod) + HCl → Ir(cod)Cl + Hacac", "what": "Protolysis in the gas: the Cl of HCl takes the place of acac on Ir, and that leaves with its H.", "abbreviations": {"Hacac": "acetylacetone (enol), C5H8O2", "acac": "acetylacetonate, C5H7O2", "cod": "1,5-cyclooctadiene, C8H12"}, "about": "One reaction of two uncharged molecules in the gas. The first is a precursor for atomic layer or chemical vapour deposition, a fragment of one or the product of its earlier exchanges, and the other a co-reactant, etchant, by-product or radical that it may meet. Such reactions run where doses overlap, and are only analogues of those on a surface. The reaction was listed by rule, so the same pair may react faster in another way, and its molecules may never have been made. Each is taken as a monomer, though some, such as BH3 and many of Al's, dimerise. Formulas show which atoms are joined, and no multiple bonds.", "method": {"program": "PySCF 2.15.1, in Gaussian basis sets with density fitting. Elements beyond Kr have scalar-relativistic core potentials, and lighter ones no relativity.", "search": "The learned potential OrbMol-v2 searched each molecule's shapes, conformers and spins. It sought the path from random guesses with the bonds half made, and by drawing the free molecules together, and followed each saddle down on both sides. Isomers of one complex are taken to interconvert freely.", "structures": "The lowest few forms of each molecule and the lowest path's saddles were relaxed in ωB97X-D3(BJ), in def2-TZVP with def2-SVP on C and H. So were that path's intermediates, and the reactants' complex and the deepest one where the potential binds them by over 34 kJ/mol, in one whole spin. That functional also gave the harmonic vibrations (by finite differences), the dipoles, the Mayer bond orders and the Hirshfeld charges, whose free atoms are spherical, spin-restricted Hartree–Fock ones.", "energies": "Single points on those structures in def2-TZVPD, with no counterpoise correction. ωB97M-V is the main method, and each molecule has the spin that is lowest in it. Open shells are unrestricted, and so is a singlet saddle, pair's complex or molecule with a partly filled d shell, where ωB97X-D3(BJ) finds that lower. Those states were tested for stability only in that functional, from which the others start. The d⁰ molecules of Cr, Ru and Os were tested too, unless a doubt says otherwise, but are taken as open shells only where all four functionals prefer that by 8 kJ/mol or more, since exact exchange favours it. Other singlet molecules are restricted and untested. r²SCAN has no exact exchange, and usually puts barriers too low. Spin–orbit coupling is left out, but for the levels of free O, OH and halogen atoms, which are from separate first-order PBE0 runs in our DFT code.", "thermal_terms": "Ideal gases at 1 bar, of rigid rotors with unscaled harmonic vibrations, each in one conformer. The entropy of modes under about 100 cm⁻¹ is damped by Grimme's formula. All the methods share these terms.", "rates": "Transition-state theory from the free reactants over each saddle, with Eckart's tunnelling. That is in series with their meeting, as hard spheres 5 Å across, and with the products' parting, by detailed balance with such a meeting (or for a single product, with its falling apart at kT/h). They're forward rates, in the limit of high pressure, with any complex in a steady state. An error of 10 kJ/mol changes one eightfold at 300 °C. The shared entropies' error can be tenfold too, and isn't in the spread."}, "known_errors": ["Against measurements on small molecules, ωB97M-V missed three of our five marks. Its reaction enthalpies are off by 7 kJ/mol on average (8%) in 27 cases with no transition metal, which passed, and by 20 (24%) in 14 with one, which missed. Its 16 rates of abstraction are off threefold on average, which passed. Its 12 other rates are off twentyfold, and their changes between like cases by 106%, which missed. The worst are its only two of transition metals: Ti(NMe2)4 with NH3 is ten million times too slow, for no known reason, and Fe(CO)4 with H2, which changes spin, 20,000 times too fast. Its 20 activation energies are off by 7 kJ/mol (42%), which missed. In that order CCSD(T), which lacks that Ti case, is off by 6%, 16%, elevenfold, eightfold and 21%. Four more cases have no calculated rate. Nearly all the rates are of silanes and germanes, and none is of Mo, W, Ru, Rh or Ir, nor of an exchange between centres, a silylation, an addition to an oxo or a transfer of O.", "In 47 random cases with a rate, most of them small, a separate search from other random starts gave one over ten times higher in 1 (2%), by 300,000 times, and over ten times lower in 2.", "DFT refines only the potential's lowest saddle for a stage, unless that fails. "], "molecules": {"Ir(acac)(cod)": {"spin": "singlet", "reacting_bonds": ["Ir–O 2.06 Å, order 0.44; summed over that group's 2 donor atoms, 0.87"], "charges_e": ["Ir +0.20"], "dipole_D": 1.87, "symmetry_number": 2}, "HCl": {"spin": "singlet", "reacting_bonds": ["H–Cl 1.28 Å, order 0.99"], "dipole_D": 1.26, "symmetry_number": 1}, "Ir(cod)Cl": {"spin": "singlet", "reacting_bonds": ["Ir–Cl 2.29 Å, order 0.84"], "charges_e": ["Ir +0.24"], "dipole_D": 4.66, "symmetry_number": 1}, "Hacac": {"spin": "singlet", "reacting_bonds": ["H–O 1.01 Å, order 0.86"], "dipole_D": 3.23, "symmetry_number": 1}}, "reaction_enthalpy_at_298_K_kJ_mol": {"ωB97M-V": 69.7, "PW6B95-D3(BJ)": 59.7, "PBE0-D3(BJ)": 55.9, "r²SCAN-D4": 65.3, "range": "13.8 kJ/mol, 22% of their mean size", "signs": "agree"}, "of_which_zero_point_kJ_mol": 9.7, "reaction_entropy_at_298_K_J_mol_K": 59.4, "ωB97M-V_reaction_free_energy_at_1_bar_kJ_mol": {"100 °C": 47.3, "200 °C": 41.1, "300 °C": 35.0, "400 °C": 29.1}, "paths": [{"whole_spin": "singlet", "tries": 176, "path": "The lowest found. A lower one may exist.", "stages": [{"saddle_between": "the reactants' complex and the products' complex, by descents on the potential, whose saddle is like this one", "imaginary_mode_cm-1": "695i", "enthalpy_over_the_free_reactants_at_298_K_kJ_mol": {"ωB97M-V": 32.5, "PW6B95-D3(BJ)": 35.5, "PBE0-D3(BJ)": 26.9, "r²SCAN-D4": 24.2, "range": "11.3 kJ/mol, 38% of their mean size", "signs": "agree"}, "of_which_zero_point_kJ_mol": -1.8, "entropy_at_298_K_J_mol_K": -140.8, "parting": ["Ir–O 2.09 Å, order 0.35; summed over that group's 2 donor atoms, 0.57", "H–Cl 1.50 Å, order 0.59"], "forming": ["Ir–Cl 2.74 Å, order 0.33", "H–O 1.25 Å, order 0.34"], "charge_on_the_first_reactants_atoms_e": 0.14, "structure_Å": "Ir 0.00 0.00 0.00; C -4.10 1.86 0.28; H -3.68 2.68 0.88; H -4.77 2.27 -0.48; H -4.67 1.21 0.97; C -2.97 1.07 -0.31; O -2.15 0.56 0.59; C -2.87 0.89 -1.67; H -3.68 1.28 -2.28; C -1.82 0.23 -2.41; C -2.07 -0.04 -3.87; H -1.13 -0.29 -4.37; H -2.76 -0.89 -3.95; H -2.55 0.82 -4.35; O -0.70 -0.12 -1.96; C 0.80 -0.55 1.85; H 0.05 -1.12 2.40; C 0.62 0.86 1.81; H -0.27 1.25 2.31; C 1.79 1.84 1.68; H 1.58 2.74 2.28; H 2.70 1.39 2.11; C 2.01 2.23 0.21; H 3.07 2.49 0.02; H 1.42 3.14 -0.02; C 1.54 1.14 -0.73; H 1.30 1.50 -1.74; C 1.93 -0.25 -0.63; H 1.97 -0.81 -1.58; C 2.90 -0.75 0.44; H 3.61 0.05 0.71; H 3.52 -1.57 0.03; C 2.14 -1.25 1.68; H 1.91 -2.33 1.55; H 2.75 -1.16 2.60; Cl -1.72 -2.10 0.38; H -2.17 -0.69 0.57"}], "lowest_complexes_found": [{"what": "the products' complex", "enthalpy_over_the_free_reactants_at_298_K_kJ_mol": {"ωB97M-V": -44.4, "PW6B95-D3(BJ)": -44.1, "PBE0-D3(BJ)": -50.0, "r²SCAN-D4": -47.0, "range": "5.9 kJ/mol, 13% of their mean size", "signs": "agree"}, "entropy_at_298_K_J_mol_K": -133.3, "parting": ["Ir–O 2.14 Å, order 0.25", "H–Cl 4.16 Å, order 0.00"], "forming": ["Ir–Cl 2.34 Å, order 0.74", "H–O 0.99 Å, order 0.91"], "charge_on_the_first_reactants_atoms_e": 0.18}, {"what": "the reactants' complex", "enthalpy_over_the_free_reactants_at_298_K_kJ_mol": {"ωB97M-V": -32.0, "PW6B95-D3(BJ)": -33.0, "PBE0-D3(BJ)": -40.7, "r²SCAN-D4": -46.0, "range": "14.0 kJ/mol, 37% of their mean size", "signs": "agree"}, "entropy_at_298_K_J_mol_K": -130.4, "parting": ["Ir–O 2.05 Å, order 0.47; summed over that group's 2 donor atoms, 0.94", "H–Cl 1.33 Å, order 0.77"], "forming": ["Ir–Cl 3.44 Å, order 0.13", "H–O 2.70 Å, order 0.00"], "other_bonds_between_the_two": ["Ir–H 2.13 Å, order 0.16"], "charge_on_the_first_reactants_atoms_e": 0.1}]}], "rates": {"°C": [100, 200, 300, 400], "log10_rate_constant_cm3_per_molecule_and_s": {"ωB97M-V": [-18.4, -17.3, -16.5, -16.0], "PW6B95-D3(BJ)": [-18.8, -17.6, -16.8, -16.2], "PBE0-D3(BJ)": [-17.6, -16.7, -16.0, -15.6], "r²SCAN-D4": [-17.2, -16.4, -15.8, -15.4], "range": [1.6, 1.2, 1.0, 0.8]}, "ωB97M-V_log10_chance_per_collision": [-8.9, -7.9, -7.2, -6.7], "ωB97M-V_limited_at_300_°C_by": "a saddle", "ωB97M-V_tunnelling_factor_at_the_highest_saddle": [1.0, 1.0, 1.0, 1.0]}, "run_times": ["search over shapes, conformers and spins, with the learned potential OrbMol-v2 (35 atoms): 185 s on 16 vCPUs (AMD EPYC).", "ωB97X-D3(BJ) relaxations and vibrations, and single points in four functionals, in PySCF (35 atoms): 6,619 s on 16 vCPUs (AMD EPYC).", "search over shapes, conformers and spins, with the learned potential OrbMol-v2, 3 runs (2 to 22 atoms): 10 to 67 s each on 4 vCPUs (AMD EPYC, Intel Xeon).", "ωB97X-D3(BJ) relaxations and vibrations, and single points in four functionals, in PySCF (2 atoms): 8 s on 4 vCPUs (AMD EPYC).", "ωB97X-D3(BJ) relaxations and vibrations, and single points in four functionals, in PySCF, 2 runs (15 to 22 atoms): 399 to 1,727 s each on 8 vCPUs (AMD EPYC).", "search for a reaction's path, with the learned potential OrbMol-v2, 2 runs (37 atoms): 1,669 to 1,787 s each on 16 vCPUs (AMD EPYC).", "ωB97X-D3(BJ) saddle search and vibrations, and single points in four functionals, in PySCF (37 atoms): 8,703 s on 16 vCPUs (AMD EPYC).", "ωB97X-D3(BJ) relaxation of a complex, its vibrations, and single points in four functionals, in PySCF, 2 runs (37 atoms): 8,588 to 11,465 s each on 16 vCPUs (AMD EPYC)."]}